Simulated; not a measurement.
{"material": "amorphous Si₄₁Y₃₇Sc₁₅Al₇ oxide", "family": "silicate, aluminate and oxynitride glasses", "design": {"Al": 7, "Mg": 0, "Sr": 0, "La": 0, "Y": 37, "Sc": 15, "Ta": 0, "Ti": 0, "nitrogen": 0}, "nominal_atomic_percent": {"Si": 15.16, "Y": 13.68, "Sc": 5.54, "Al": 2.59, "O": 63.03}, "method": "One small cell of this glass, which a learned potential quenched from the melt. r²SCAN in the DFT code relaxed the atoms without spin, in a cell whose volume the potential had set, and HSE06 was run on the result. A gap lies between a cell's highest filled and lowest empty levels at Γ, so tail and defect states count. The formation energy is from the elements' crystals and O₂ and N₂ molecules, with no correction. The quench is many orders of magnitude faster than any real melt's, and the glass has no hydrogen or pores, so a deposited film may be denser or lighter. This composition may crystallise or unmix when it is really melted.", "check_against_measurements": "None of these values has been checked against measurements.", "atoms_in_the_cell": {"Al": 3, "O": 51, "Sc": 4, "Si": 12, "Y": 11}, "shows_crystalline_order": false, "formation_energy_ev_per_atom": -3.364, "r2scan_gap_ev": 4.572, "hse06_gap_ev": 5.622, "relaxation": {"converged": true, "steps": 7, "energy_change_ev": -0.103, "largest_force_left_ev_per_angstrom": 0.049}, "structure_from_the_learned_potential": {"cubic_cell_side_angstrom": 10.204, "positions_angstrom": {"Al": [[5.192, 4.368, 1.271], [3.536, 4.347, 8.492], [0.885, 4.234, 8.493]], "O": [[9.706, 3.265, 7.925], [8.215, 3.75, 3.031], [0.172, 0.073, 5.387], [0.504, 8.918, 1.846], [9.249, 7.739, 10.118], [0.091, 5.666, 9.052], [7.894, 7.938, 4.74], [1.305, 1.723, 1.929], [4.151, 3.018, 1.937], [1.311, 7.137, 6.285], [1.364, 8.053, 9.288], [8.92, 0.982, 2.185], [6.849, 6.502, 8.028], [10.121, 0.697, 10.084], [4.918, 4.638, 7.173], [5.594, 6.798, 0.465], [6.021, 0.965, 2.338], [7.122, 9.181, 9.878], [4.988, 7.858, 3.479], [5.792, 9.32, 7.625], [8.5, 9.232, 7.447], [8.751, 2.346, 5.734], [2.083, 3.8, 9.701], [2.32, 7.923, 3.31], [1.54, 1.813, 6.912], [7.528, 8.116, 1.973], [3.948, 2.397, 8.18], [10.13, 6.88, 3.627], [2.121, 4.564, 7.239], [3.758, 1.067, 3.613], [6.343, 5.879, 5.447], [3.496, 6.255, 8.941], [3.335, 5.843, 4.501], [6.109, 0.288, 4.95], [1.646, 3.657, 4.042], [7.368, 4.066, 7.189], [9.609, 3.223, 0.864], [4.884, 4.238, 9.731], [3.822, 8.155, 5.664], [2.708, 10.145, 8.32], [9.565, 4.968, 5.831], [8.222, 5.526, 1.088], [3.681, 0.976, 6.015], [5.466, 2.715, 4.777], [1.015, 6.436, 1.259], [3.947, 0.475, 0.998], [7.47, 1.153, 8.365], [6.857, 3.349, 0.701], [5.866, 5.018, 2.803], [3.613, 5.473, 1.365], [3.522, 8.135, 0.62]], "Sc": [[7.44, 6.907, 9.942], [8.787, 9.336, 1.093], [1.409, 5.231, 5.474], [4.991, 4.665, 4.485]], "Si": [[4.49, 1.449, 2.139], [8.882, 3.738, 6.576], [7.171, 9.734, 8.323], [0.929, 7.518, 2.546], [6.343, 5.382, 7.012], [10.046, 1.665, 1.21], [8.199, 3.942, 1.415], [2.977, 1.309, 7.48], [4.819, 1.23, 4.911], [0.422, 6.936, 9.942], [3.974, 6.618, 0.262], [3.59, 7.446, 4.208]], "Y": [[1.982, 3.996, 1.689], [7.778, 6.317, 3.291], [9.696, 1.0, 7.417], [1.552, 1.556, 4.551], [6.101, 2.818, 8.745], [2.8, 7.923, 7.62], [6.09, 8.408, 5.683], [5.494, 8.889, 1.547], [2.054, 9.83, 0.313], [9.761, 8.223, 5.632], [7.6, 1.791, 3.828]]}}, "structure_relaxed_by_dft": {"cubic_cell_side_angstrom": 10.204, "positions_angstrom": {"Al": [[5.2, 4.359, 1.263], [3.527, 4.351, 8.507], [0.885, 4.242, 8.506]], "O": [[9.721, 3.271, 7.921], [8.208, 3.723, 3.014], [0.166, 0.045, 5.431], [0.506, 8.93, 1.842], [9.228, 7.738, 10.114], [0.11, 5.685, 9.051], [7.884, 7.905, 4.765], [1.312, 1.726, 1.914], [4.15, 3.037, 1.986], [1.325, 7.131, 6.275], [1.348, 8.088, 9.289], [8.932, 0.974, 2.171], [6.808, 6.55, 7.948], [10.15, 0.704, 10.076], [4.925, 4.615, 7.207], [5.588, 6.804, 0.443], [6.041, 1.009, 2.332], [7.126, 9.166, 9.879], [4.989, 7.87, 3.469], [5.766, 9.369, 7.648], [8.469, 9.225, 7.434], [8.747, 2.355, 5.743], [2.076, 3.791, 9.706], [2.326, 7.944, 3.32], [1.544, 1.83, 6.901], [7.532, 8.121, 1.998], [3.924, 2.389, 8.177], [10.146, 6.884, 3.635], [2.119, 4.575, 7.252], [3.779, 1.033, 3.6], [6.307, 5.822, 5.404], [3.47, 6.248, 8.967], [3.336, 5.852, 4.482], [6.113, 0.269, 4.954], [1.679, 3.635, 4.073], [7.389, 4.096, 7.19], [9.617, 3.227, 0.871], [4.859, 4.2, 9.745], [3.839, 8.131, 5.672], [2.699, 10.151, 8.309], [9.586, 4.971, 5.826], [8.218, 5.526, 1.09], [3.669, 0.96, 5.999], [5.474, 2.696, 4.77], [1.028, 6.457, 1.26], [3.966, 0.495, 0.994], [7.49, 1.15, 8.402], [6.855, 3.353, 0.682], [5.873, 5.041, 2.78], [3.617, 5.484, 1.371], [3.512, 8.146, 0.653]], "Sc": [[7.425, 6.881, 9.901], [8.78, 9.314, 1.091], [1.428, 5.233, 5.476], [4.952, 4.637, 4.419]], "Si": [[4.506, 1.466, 2.139], [8.902, 3.75, 6.579], [7.162, 9.749, 8.331], [0.938, 7.539, 2.556], [6.33, 5.372, 6.977], [10.052, 1.667, 1.199], [8.192, 3.939, 1.401], [2.968, 1.307, 7.467], [4.827, 1.216, 4.9], [0.419, 6.95, 9.95], [3.964, 6.635, 0.27], [3.601, 7.452, 4.207]], "Y": [[1.977, 4.007, 1.707], [7.783, 6.312, 3.314], [9.688, 0.998, 7.414], [1.598, 1.531, 4.577], [6.087, 2.817, 8.704], [2.788, 7.908, 7.615], [6.087, 8.395, 5.728], [5.485, 8.891, 1.543], [2.056, 9.859, 0.301], [9.736, 8.198, 5.688], [7.61, 1.769, 3.827]]}}, "run_times": ["a learned potential's quench at 7 K/ps in LAMMPS, 4 melts to a run, 4 runs (398 to 403 atoms): 3,812 to 3,840 s each on 4 vCPUs (AMD EPYC).", "a learned potential's quench of 6 small cells in LAMMPS (81 atoms): 192 s on 4 vCPUs (AMD EPYC).", "r²SCAN relaxation, 6 runs (79 to 81 atoms): 36 to 88 s each on 16 vCPUs (Intel Xeon).", "r²SCAN single point, 6 runs (79 to 81 atoms): 6 to 10 s each on 16 vCPUs (Intel Xeon).", "HSE06 single point, 6 runs (79 to 81 atoms): 19 to 45 s each on 16 vCPUs (Intel Xeon)."]}